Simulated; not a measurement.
{"formula": "FrTiPo2", "space_group": "C2/c", "property": "magnetic ground state among collinear orders", "method": {"name": "r²SCAN+rVV10", "program": "dft", "known_error": "On insulators without a U in our tests, it told rightly whether a magnet has a net moment or is an antiferromagnet in 124 of 135, missed measured ordered moments by 0.4 μB on average, and gave an order to 9 of 22 that really have none."}, "notes": ["The moments are spins alone, and a site's is that within a sphere whose radius is about 0.4 of its atom's shortest bond.", "The values with spin–orbit coupling rest on a further run, with no atom moved and the spins started along c. All the others leave it out.", "Nearly all the compounds of Fr and Po from which the hull is built are copies of like elements' compounds, so a missing competing phase is likelier than usual.", "Without a U, the gap in r²SCAN+rVV10 of a compound with moments on an open d shell can be several times too narrow."], "caution": "Some of these results are doubtful; see the notes after them.", "values": {"magnetic_order": "antiferromagnetic", "kind_of_order_is_decided_in_this_method": true, "net_moment_μB_per_formula_unit": 0.0, "site_moments_μB": {"Ti": [0.97, -0.97], "Po": [0.06, -0.06]}, "with_spin_orbit": {"sizes_of_spin_moments_μB": {"Ti": 1.0}}, "without_it_on_the_same_k_points": {"sizes_of_spin_moments_μB": {"Ti": 0.97}}, "list_of_orders": [{"order": "the ground state's order (spins opposed in none of the Ti–Ti pairs at 3.31 Å, all at 7.63 Å and half at 8.08 Å)", "energy_meV_per_magnetic_atom": -1.0}, {"order": "spins opposed in none of the Ti–Ti pairs at 3.31 Å, none at 7.63 Å and all at 8.08 Å", "energy_meV_per_magnetic_atom": -0.5}, {"order": "parallel spins", "energy_meV_per_magnetic_atom": 0}, {"order": "spins opposed in half of the Ti–Ti pairs at 3.31 Å, half at 7.63 Å and none at 8.08 Å (0.7 μB on Ti)", "energy_meV_per_magnetic_atom": 199}, {"order": "spins opposed in all of the Ti–Ti pairs at 3.31 Å, all at 7.63 Å and all at 8.08 Å (0.4 μB on Ti)", "energy_meV_per_magnetic_atom": 263}]}, "structure": {"cell": {"a": 8.324, "b": 13.922, "c": 6.618, "beta": 113.49}, "sites": [["Fr", "4e", 0, 0.143, 0.25], ["Ti", "4e", 0, 0.5011, 0.25], ["Po", "8f", 0.2029, 0.3872, 0.1033]], "relaxed_in": "r²SCAN+rVV10", "starting_structure": "a guess, made by putting other elements into another crystal's structure, with its cell estimated from like compounds, by learned potentials and a fit to DFT's volumes"}, "ground_state": {"method": "r²SCAN+rVV10", "program": "dft", "energy_above_hull_meV_per_atom": 0}, "notes_on_the_results": {"notes": ["By their coarse meshes of k-points, the list's energies can be several meV off.", "Spins are parallel out to 6.62 Å, and opposed in all of the Ti–Ti pairs at 7.63 Å and in half at 8.08 Å. The spins form alternating (110) layers, 6.7 Å apart.", "This is the lowest state found from 11 collinear starts. The list's distances and energies, per Ti, are from rougher runs with fewer k-points, on the structure relaxed from parallel spins. With the full k-points, and relaxed only where that promised a gain, this state lies 1.0 meV per Ti below parallel spins. Relaxing this order promised next to no gain, so its structure is the one to which the parallel start relaxed. The list leaves out further states, from +199 up. In the list, the state at +199 is a metal.", "The ground state's band edges weren't searched for again with spin–orbit coupling, so its gap with that may be too wide."]}}